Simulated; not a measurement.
{"reaction": "AlCl3 + SiH3N(CH3)2 → Al(N(CH3)2)Cl2 + SiH3Cl", "what": "Exchange of ligands in the gas: Cl on Al changes places with N(CH3)2 on the Si of SiH3N(CH3)2.", "about": "One reaction of two uncharged molecules in the gas. The first is a precursor for atomic layer or chemical vapour deposition, a fragment of one or the product of its earlier exchanges, and the other a co-reactant, etchant, by-product or radical that it may meet. Such reactions run where doses overlap, and are only analogues of those on a surface. The reaction was listed by rule, so the same pair may react faster in another way, and its molecules may never have been made. Each is taken as a monomer, though some, such as BH3 and many of Al's, dimerise. Formulas show which atoms are joined, and no multiple bonds.", "method": {"program": "PySCF 2.15.1, in Gaussian basis sets with density fitting. Elements beyond Kr have scalar-relativistic core potentials, and lighter ones no relativity.", "search": "The learned potential OrbMol-v2 searched each molecule's shapes, conformers and spins. It sought the path from random guesses with the bonds half made, and by drawing the free molecules together, and followed each saddle down on both sides. Isomers of one complex are taken to interconvert freely.", "structures": "The lowest few forms of each molecule and the lowest path's saddles were relaxed in ωB97X-D3(BJ), in def2-TZVP with def2-SVP on C and H. So were that path's intermediates, and the reactants' complex and the deepest one where the potential binds them by over 34 kJ/mol, in one whole spin. That functional also gave the harmonic vibrations (by finite differences), the dipoles, the Mayer bond orders and the Hirshfeld charges, whose free atoms are spherical, spin-restricted Hartree–Fock ones.", "energies": "Single points on those structures in def2-TZVPD, with no counterpoise correction. ωB97M-V is the main method, and each molecule has the spin that is lowest in it. Open shells are unrestricted, and so is a singlet saddle, pair's complex or molecule with a partly filled d shell, where ωB97X-D3(BJ) finds that lower. Those states were tested for stability only in that functional, from which the others start. The d⁰ molecules of Cr, Ru and Os were tested too, unless a doubt says otherwise, but are taken as open shells only where all four functionals prefer that by 8 kJ/mol or more, since exact exchange favours it. Other singlet molecules are restricted and untested. r²SCAN has no exact exchange, and usually puts barriers too low. Spin–orbit coupling is left out, but for the levels of free O, OH and halogen atoms, which are from separate first-order PBE0 runs in our DFT code.", "CCSD(T)": "On restricted Hartree–Fock orbitals with a frozen core, in def2-TZVPP, plus MP2's change on going to def2-QZVPP. It isn't extrapolated to a complete basis. Transition metals' outer s and p shells, and the d shells of Ga to Br and In to I, are correlated in these valence bases with no counterpoise correction, which overbinds their saddles and complexes (by up to 26 kJ/mol, or 39%, in a few tests in MP2).", "thermal_terms": "Ideal gases at 1 bar, of rigid rotors with unscaled harmonic vibrations, each in one conformer. The entropy of modes under about 100 cm⁻¹ is damped by Grimme's formula. All the methods share these terms.", "rates": "Transition-state theory from the free reactants over each saddle, with Eckart's tunnelling. That is in series with their meeting, as hard spheres 5 Å across, and with the products' parting, by detailed balance with such a meeting (or for a single product, with its falling apart at kT/h). They're forward rates, in the limit of high pressure, with any complex in a steady state. An error of 10 kJ/mol changes one eightfold at 300 °C. The shared entropies' error can be tenfold too, and isn't in the spread."}, "known_errors": ["Against measurements on small molecules, ωB97M-V missed three of our five marks. Its reaction enthalpies are off by 7 kJ/mol on average (8%) in 27 cases with no transition metal, which passed, and by 20 (24%) in 14 with one, which missed. Its 16 rates of abstraction are off threefold on average, which passed. Its 12 other rates are off twentyfold, and their changes between like cases by 106%, which missed. The worst are its only two of transition metals: Ti(NMe2)4 with NH3 is ten million times too slow, for no known reason, and Fe(CO)4 with H2, which changes spin, 20,000 times too fast. Its 20 activation energies are off by 7 kJ/mol (42%), which missed. In that order CCSD(T), which lacks that Ti case, is off by 6%, 16%, elevenfold, eightfold and 21%. Four more cases have no calculated rate. Nearly all the rates are of silanes and germanes, and none is of Mo, W, Ru, Rh or Ir, nor of an exchange between centres, a silylation, an addition to an oxo or a transfer of O.", "In 47 random cases with a rate, most of them small, a separate search from other random starts gave one over ten times higher in 1 (2%), by 300,000 times, and over ten times lower in 2.", "DFT refines only the potential's lowest saddle for a stage, unless that fails. "], "molecules": {"AlCl3": {"spin": "singlet", "reacting_bonds": ["Al–Cl 2.07 Å, order 1.27"], "charges_e": ["Al +0.54"], "dipole_D": 0.0, "symmetry_number": 6}, "SiH3N(CH3)2": {"spin": "singlet", "reacting_bonds": ["Si–N 1.72 Å, order 1.11"], "charges_e": ["Si +0.34"], "dipole_D": 1.06, "symmetry_number": 1}, "Al(N(CH3)2)Cl2": {"spin": "singlet", "reacting_bonds": ["Al–N 1.75 Å, order 1.25"], "charges_e": ["Al +0.55"], "dipole_D": 2.37, "symmetry_number": 2}, "SiH3Cl": {"spin": "singlet", "reacting_bonds": ["Si–Cl 2.05 Å, order 1.13"], "charges_e": ["Si +0.34"], "dipole_D": 1.34, "symmetry_number": 3}}, "reaction_enthalpy_at_298_K_kJ_mol": {"ωB97M-V": 10.7, "PW6B95-D3(BJ)": 9.5, "PBE0-D3(BJ)": 9.8, "r²SCAN-D4": 9.9, "CCSD(T)": 11.1, "range": "1.6 kJ/mol, 16% of their mean size", "signs": "agree"}, "of_which_zero_point_kJ_mol": 0.6, "reaction_entropy_at_298_K_J_mol_K": -10.9, "ωB97M-V_reaction_free_energy_at_1_bar_kJ_mol": {"100 °C": 15.0, "200 °C": 16.3, "300 °C": 17.7, "400 °C": 19.1}, "paths": [{"whole_spin": "singlet", "tries": 64, "path": "The lowest found. A lower one may exist.", "stages": [{"no_barrier": "On the potential the free products can fall together into the reactants' complex with no barrier. ωB97X-D3(BJ) single points at 20 places on that approach, from +2 to -198 kJ/mol over those molecules in their lowest spins, show none over 4 kJ/mol, though one between two of them wouldn't show, and that functional and basis tend to bind more than ωB97M-V does."}], "lowest_complexes_found": [{"what": "the reactants' complex", "enthalpy_over_the_free_reactants_at_298_K_kJ_mol": {"ωB97M-V": -157.9, "PW6B95-D3(BJ)": -154.5, "PBE0-D3(BJ)": -155.6, "r²SCAN-D4": -152.7, "range": "5.2 kJ/mol, 3% of their mean size", "signs": "agree"}, "entropy_at_298_K_J_mol_K": -180.5, "parting": ["Al–Cl 2.12 Å, order 1.10", "Si–N 1.81 Å, order 0.85"], "forming": ["Al–N 1.98 Å, order 0.62", "Si–Cl 3.39 Å, order 0.05"], "charge_on_the_first_reactants_atoms_e": -0.31}]}], "rates": {"no_saddle": "The methods enter only by the reaction's free energy, so their agreement says nothing of the rate's error.", "°C": [100, 200, 300, 400], "log10_rate_constant_cm3_per_molecule_and_s": {"ωB97M-V": [-11.6, -11.2, -11.0, -10.8], "PW6B95-D3(BJ)": [-11.4, -11.1, -10.9, -10.8], "PBE0-D3(BJ)": [-11.5, -11.1, -10.9, -10.8], "r²SCAN-D4": [-11.5, -11.1, -10.9, -10.8], "CCSD(T)": [-11.6, -11.3, -11.0, -10.9], "range": [0.2, 0.2, 0.1, 0.1]}, "ωB97M-V_log10_chance_per_collision": [-2.1, -1.8, -1.6, -1.5], "ωB97M-V_limited_at_300_°C_by": "the products' parting, so this is only a ceiling, and the need to line up can make the real rate far lower"}, "doubts": ["Some of these results are doubtful; see the notes after them."], "notes_on_the_results": {"doubts": ["At 100 °C and 1 bar a complex's free energy in ωB97M-V is 90 kJ/mol under both the free reactants' and the products'. So once collisions have cooled it the pair can be held there, and the products may come far more slowly than this rate, which counts only free reactants."]}, "run_times": ["search over shapes, conformers and spins, with the learned potential OrbMol-v2, 4 runs (4 to 13 atoms): 12 to 36 s each on 4 vCPUs (AMD EPYC).", "ωB97X-D3(BJ) relaxations and vibrations, and single points in four functionals, in PySCF, 3 runs (4 to 13 atoms): 37 to 245 s each on 4 vCPUs (AMD EPYC).", "ωB97X-D3(BJ) relaxations and vibrations, and single points in four functionals, in PySCF (12 atoms): 352 s on 8 vCPUs (AMD EPYC).", "search for a reaction's path, with the learned potential OrbMol-v2 (17 atoms): 281 s on 16 vCPUs (Intel Xeon).", "ωB97X-D3(BJ) single points along a path, in PySCF (17 atoms): 354 s on 8 vCPUs (AMD EPYC).", "ωB97X-D3(BJ) relaxation of a complex, its vibrations, and single points in four functionals, in PySCF (17 atoms): 1,405 s on 8 vCPUs (AMD EPYC).", "CCSD(T) in a triple-zeta basis, and MP2 in that and a quadruple-zeta one, in PySCF, 2 runs (4 to 5 atoms): 24 to 81 s each on 4 vCPUs (AMD EPYC).", "CCSD(T) in a triple-zeta basis, and MP2 in that and a quadruple-zeta one, in PySCF (13 atoms): 349 s on 8 vCPUs (AMD EPYC).", "CCSD(T) in a triple-zeta basis, and MP2 in that and a quadruple-zeta one, in PySCF (12 atoms): 527 s on 16 vCPUs (AMD EPYC)."]}